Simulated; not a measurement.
{"property": "how strain changes a point defect's energies", "host": "polar Hf0.5Zr0.5O2 with its cations ordered", "formula": "HfZrO4", "defect": "Sc on a site of Hf paired with Ta on a site of Hf", "symbol": "Sc_Hf–Ta_Hf", "method": "Plane-wave PAW DFT, in a supercell of 144 sites with one k-point away from Γ, Gaussian smearing of 0.01 eV and no symmetry, at 0 K and without vibrations, dispersion or spin–orbit coupling. Each charge starts from its own lowest site, structure and spin, which a search of many sites, rebonded shapes and random moves had found in r²SCAN and HSE06, without strain and with an older build. HSE06 relaxed the atoms to 0.005 eV/Å without strain, and to 0.01 at each strain of the series. DD-r²SCAN and r²SCAN each moved the atoms again, without strain. Each method has its own lattice and elastic constants, and its cutoff's middle is 510 eV in HSE06, 570 eV in DD-r²SCAN and 570 eV in r²SCAN. DD-r²SCAN is a dielectric-dependent global hybrid on r²SCAN, whose 20.5% of exact exchange is the inverse of r²SCAN's optical permittivity. Each relaxed cell was searched for lower electronic states, with an open shell's net spin held. A strained one starts from the unstrained structure and magnetic order, so another form may come lower under strain. Dipoles come from the stress less the perfect supercell's, averaged over the defect's own symmetry. Charged formation energies have Kumagai and Oba's correction, with r²SCAN's static permittivity and its slope in the strain. Their dipoles take the band edge's own slope, in place of the program's estimated offset.", "known_error": "Against measurements, and as a share of their mean size, HSE06 missed the volumes of 12 dopants in Si, Ge, GaAs and diamond by 20% on average, the pressure shifts of 16 levels in Si, Ge, GaAs and InP by 19%, and the traceless dipoles of 6 defects in Si and diamond by 26%, with every clear sign right. Most of those levels' shifts are largely the band's own. No other host was checked, and so no oxide or nitride.", "definitions": "Strain and stress are positive in tension. The conventional cell's a lies along x and its b in the plane of x and y, and tensors are listed as xx, yy, zz, yz, xz and xy. The elastic dipole is minus the formation energy's slope in the strain, with the atoms' chemical potentials fixed. The relaxation volume is that energy's slope in the pressure, where 1 Å³ is 6.24 meV/GPa. It's the crystal's change of volume at a fixed number of sites. An atom's listed neighbours are only its nearest, and may leave out bonds that are over about a tenth longer. A charged defect's values depend on where its electrons go, and have the Fermi level tied to the valence band's top unless they name the conduction band. Where a strain splits either edge, dipoles and slopes take its mean, while the series takes the highest valence state and the lowest conduction one. Under biaxial strain the crystal is a film on the named plane with a free face, and under uniaxial stress a bar along the named direction with free sides, both by linear elasticity. The values hold only for the printed form and its copies under the host's symmetry. Any form on an unlike site or along an unlike bond wasn't strained, though it can lie close in energy and have slopes of the other sign.", "notes": ["By the search it can also take the charge -5 and -4, at which it wasn't strained.", "All the methods share a supercell and k-point that needn't have the host's symmetry. Where an unpaired electron has nearly equal orbitals to choose from, that can pick one or turn the dipole."], "host_crystal": {"space_group": "Pc", "a_b_c_Å": {"HSE06": [5.256, 5.046, 5.072], "DD-r²SCAN": [5.242, 5.034, 5.059], "r²SCAN": [5.265, 5.051, 5.078]}, "β_in_HSE06_degrees": 90.2, "volume_per_atom_Å3": {"HSE06": 11.21, "DD-r²SCAN": 11.13, "r²SCAN": 11.25}, "bulk_modulus_GPa": {"HSE06": 215, "DD-r²SCAN": 227, "r²SCAN": 214}, "elastic_constants_in_HSE06_GPa": {"C11": 370, "C12": 141, "C13": 105, "C22": 415, "C23": 132, "C25": 3, "C33": 406, "C35": 3, "C44": 95, "C46": -2, "C55": 88, "C66": 130}, "band_gap_eV": {"HSE06": 5.63, "DD-r²SCAN": 6.36, "r²SCAN": 4.47}, "gap_under_pressure_meV_per_GPa": {"HSE06": 10.9, "DD-r²SCAN": 13.5, "r²SCAN": 13.0}, "dipole_to_add_per_unit_charge_for_the_conduction_band_in_HSE06_eV": [-0.3, 3.6, 4.3, 0.0, 0.6, 0.0]}, "states": [{"charge": 1, "net_spin_μB": 1, "structure_in_HSE06": {"point_group_within_0.04_Å": "1", "in_words": "One Ta has 7 O at 1.93 to 2.22 Å, and lies on a site of Hf, which in the perfect crystal has 7 neighbours at a mean 2.15 Å. One Sc has 6 O at 2.11 to 2.15 Å and 1 O at 2.40 Å, and lies 0.16 Å from a site of Hf, which in the perfect crystal has 7 neighbours at a mean 2.15 Å. The largest moments, in μB, are 0.76 on O.", "nearest_atoms_Å": ["Ta -1.35 1.11 -0.04", "Sc 1.35 -1.12 0.04", "O -2.22 2.69 -0.71", "O -0.40 -0.14 -1.29", "O -2.68 0.17 1.18", "O -0.88 2.12 1.68", "O 0.34 2.10 -0.69", "O -0.14 -0.18 1.21", "O 2.34 0.18 -1.30", "O 2.53 0.16 1.26", "O 2.94 -2.27 -0.78", "O 1.79 -2.22 1.81", "O 0.33 -2.82 -0.79", "O -2.92 0.15 -1.28"]}, "Bader_charges_and_volumes_in_HSE06": "Ta +3.12 e and 8.9 Å³; Sc +2.18 e and 8.2 Å³; the perfect host's Hf +2.78 e and 9.7 Å³; the perfect host's O -1.38 e and 11.9 Å³; the perfect host's Zr +2.74 e and 9.8 Å³", "elastic_dipole_eV": {"HSE06": [-3.0, -5.5, -2.8, 1.4, -0.2, 1.0], "DD-r²SCAN": [-3.1, -5.9, -3.1, 1.6, -0.2, 1.4], "r²SCAN": [-4.3, -4.5, -2.6, 0.9, -0.2, -0.3]}, "relaxation_volume_Å3": {"HSE06": -2.7, "DD-r²SCAN": -2.8, "r²SCAN": -2.8}, "relaxation_volume_with_the_Fermi_level_at_the_conduction_band_Å3": {"HSE06": -0.9, "DD-r²SCAN": -0.6, "r²SCAN": -0.8}, "slopes_of_the_formation_energy": {"meV_per_%_of_biaxial_strain": {"(0 0 1)": {"HSE06": 68, "DD-r²SCAN": 72, "r²SCAN": 73}}, "meV_per_%_of_strain_under_uniaxial_stress": {"[1 0 0]": {"HSE06": 9, "DD-r²SCAN": 8, "r²SCAN": 25}}}}, {"charge": 0, "net_spin_μB": 0, "structure_in_HSE06": {"point_group_within_0.1_Å": "1", "in_words": "One Ta has 7 O at 1.93 to 2.21 Å, and lies on a site of Hf, which in the perfect crystal has 7 neighbours at a mean 2.15 Å. One Sc has 6 O at 2.05 to 2.24 Å and 1 O at 2.45 Å, and lies on a site of Hf, which in the perfect crystal has 7 neighbours at a mean 2.15 Å.", "nearest_atoms_Å": ["Ta -1.32 1.19 -0.03", "Sc 1.33 -1.19 0.03", "O -2.19 2.78 -0.69", "O -0.40 -0.05 -1.28", "O -2.66 0.25 1.20", "O 0.37 -2.82 -0.78", "O -0.85 2.18 1.70", "O 0.36 2.18 -0.67", "O 1.82 -2.16 1.85", "O 3.04 -2.20 -0.77", "O -0.12 -0.12 1.21", "O 2.34 0.21 -1.28", "O -2.91 0.25 -1.25", "O 2.54 0.21 1.27"]}, "Bader_charges_and_volumes_in_HSE06": "Ta +3.11 e and 8.9 Å³; Sc +2.19 e and 8.3 Å³", "elastic_dipole_eV": {"HSE06": [-3.4, -5.2, -4.5, 0.5, 0.2, -1.5], "DD-r²SCAN": [-3.8, -5.2, -4.5, 0.6, 0.1, -1.4], "r²SCAN": [-3.3, -4.6, -4.0, 0.5, 0.1, -1.3]}, "relaxation_volume_Å3": {"HSE06": -3.2, "DD-r²SCAN": -3.1, "r²SCAN": -2.9}, "slopes_of_the_formation_energy": {"meV_per_%_of_biaxial_strain": {"(0 0 1)": {"HSE06": 59, "DD-r²SCAN": 63, "r²SCAN": 55}}, "meV_per_%_of_strain_under_uniaxial_stress": {"[1 0 0]": {"HSE06": 12, "DD-r²SCAN": 14, "r²SCAN": 12}}}}, {"charge": -1, "net_spin_μB": 1, "structure_in_HSE06": {"point_group_within_0.04_Å": "1", "in_words": "One Ta has 7 O at 2.04 to 2.27 Å, and lies on a site of Hf, which in the perfect crystal has 7 neighbours at a mean 2.15 Å. One Sc has 7 O at 2.06 to 2.37 Å, and lies on a site of Hf, which in the perfect crystal has 7 neighbours at a mean 2.15 Å. The largest moments, in μB, are 0.70 on Ta.", "nearest_atoms_Å": ["Sc 1.30 1.18 0.00", "Ta -1.30 -1.18 0.00", "O -2.23 -2.83 -0.77", "O -0.34 0.08 -1.31", "O -0.84 -2.17 1.73", "O 0.37 2.84 -0.78", "O 0.37 -2.23 -0.76", "O -2.73 -0.24 1.25", "O -0.13 0.19 1.25", "O 1.82 2.17 1.83", "O 3.03 2.20 -0.78", "O 2.36 -0.22 -1.30", "O 2.54 -0.21 1.25", "O -2.92 -0.21 -1.27"]}, "Bader_charges_and_volumes_in_HSE06": "Ta +2.70 e and 10.3 Å³; Sc +2.19 e and 8.3 Å³", "elastic_dipole_eV": {"HSE06": [-3.7, 0.4, 0.5, 0.6, -0.4, 0.7], "DD-r²SCAN": [-3.4, 0.9, 1.1, 0.6, -0.5, 0.7], "r²SCAN": [-3.4, 0.6, 0.8, 0.4, -0.6, 0.6]}, "relaxation_volume_Å3": {"HSE06": -0.8, "DD-r²SCAN": -0.4, "r²SCAN": -0.6}, "relaxation_volume_with_the_Fermi_level_at_the_conduction_band_Å3": {"HSE06": -2.6, "DD-r²SCAN": -2.5, "r²SCAN": -2.7}, "slopes_of_the_formation_energy": {"meV_per_%_of_biaxial_strain": {"(0 0 1)": {"HSE06": 36, "DD-r²SCAN": 31, "r²SCAN": 33}}, "meV_per_%_of_strain_under_uniaxial_stress": {"[1 0 0]": {"HSE06": 39, "DD-r²SCAN": 39, "r²SCAN": 38}}}}], "levels": [{"transition": "(+1/0)", "notes": ["In r²SCAN it lies outside the gap."], "above_the_valence_band_eV": {"HSE06": 0.59, "DD-r²SCAN": 0.99, "r²SCAN": -0.03}, "growth_of_its_distance_from_the_valence_band_meV_per_GPa": {"HSE06": -3, "DD-r²SCAN": -2, "r²SCAN": -1}, "growth_of_its_distance_from_the_conduction_band_meV_per_GPa": {"HSE06": 14, "DD-r²SCAN": 16, "r²SCAN": 14}}, {"transition": "(0/-1)", "above_the_valence_band_eV": {"HSE06": 4.84, "DD-r²SCAN": 5.19, "r²SCAN": 4.09}, "growth_of_its_distance_from_the_valence_band_meV_per_GPa": {"HSE06": 15, "DD-r²SCAN": 17, "r²SCAN": 15}, "growth_of_its_distance_from_the_conduction_band_meV_per_GPa": {"HSE06": -4, "DD-r²SCAN": -4, "r²SCAN": -2}}], "agreement_of_the_methods": "Each of the defect's volumes and slopes has 3 methods. Of the 13 that aren't close to zero, they agree on every sign, and their range is a median 12% of the largest size. They agree on the order of the charges' volumes.", "series_in_HSE06": {"hydrostatic_pressure": {"volume_change_%": [-1.5, 0.0, 1.5], "pressure_GPa": [3.38, 0.0, -3.06], "band_gap_eV": [5.668, 5.627, 5.598], "charge_+1": {"change_in_formation_energy_meV": [-61, 0, 44], "the_same_at_the_conduction_band_meV": [-19, 0, 15], "mean_distance_from_Ta_to_its_5_nearest_O_Å": [2.014, 2.015, 2.015], "mean_distance_from_Sc_to_its_6_nearest_O_Å": [2.119, 2.127, 2.134]}, "charge_0": {"change_in_formation_energy_meV": [-68, 0, 58], "mean_distance_from_Ta_to_its_5_nearest_O_Å": [2.013, 2.015, 2.015], "mean_distance_from_Sc_to_its_6_nearest_O_Å": [2.139, 2.146, 2.153]}, "charge_-1": {"change_in_formation_energy_meV": [-16, 0, 17], "mean_distance_from_Ta_to_its_7_nearest_O_Å": [2.11, 2.121, 2.133], "mean_distance_from_Sc_to_its_6_nearest_O_Å": [2.146, 2.154, 2.16]}, "(+1/0)_above_the_valence_band_eV": [0.58, 0.587, 0.601], "(0/-1)_above_the_valence_band_eV": [4.889, 4.837, 4.796]}, "biaxial_strain_on_(0 0 1)": {"strain_%": [-2.0, -1.0, 0.0, 1.0, 2.0], "stress_GPa": [-10.21, -4.89, 0.0, 4.36, 8.01], "volume_change_per_unit_strain": 1.42, "band_gap_eV": [5.648, 5.638, 5.627, 5.625, 5.643], "rise_of_the_valence_top_beyond_its_mean_slope_meV": [0, -1, 0, -4, -19], "charge_+1": {"change_in_formation_energy_meV": [-173, -78, 0, 52, 64], "the_same_at_the_conduction_band_meV": [-151, -67, 0, 51, 81], "mean_distance_from_Ta_to_its_5_nearest_O_Å": [2.013, 2.015, 2.015, 2.013, 2.007], "mean_distance_from_Sc_to_its_6_nearest_O_Å": [2.114, 2.121, 2.127, 2.132, 2.136]}, "charge_0": {"change_in_formation_energy_meV": [-152, -68, 0, 48, 68], "mean_distance_from_Ta_to_its_5_nearest_O_Å": [2.013, 2.014, 2.015, 2.013, 2.008], "mean_distance_from_Sc_to_its_6_nearest_O_Å": [2.133, 2.14, 2.146, 2.151, 2.153]}, "charge_-1": {"change_in_formation_energy_meV": [-101, -42, 0, 30, 46], "mean_distance_from_Ta_to_its_7_nearest_O_Å": [2.1, 2.11, 2.121, 2.134, 2.154], "mean_distance_from_Sc_to_its_6_nearest_O_Å": [2.14, 2.147, 2.154, 2.158, 2.16]}, "(+1/0)_above_the_valence_band_eV": [0.608, 0.598, 0.587, 0.583, 0.59], "(0/-1)_above_the_valence_band_eV": [4.889, 4.863, 4.837, 4.82, 4.816]}, "uniaxial_stress_along_[1 0 0]": {"strain_%": [-1.0, 0.0, 1.0], "stress_GPa": [-3.24, 0.0, 2.98], "volume_change_per_unit_strain": 0.55, "band_gap_eV": [5.607, 5.627, 5.648], "charge_+1": {"change_in_formation_energy_meV": [-15, 0, 2], "the_same_at_the_conduction_band_meV": [-35, 0, 24], "mean_distance_from_Ta_to_its_5_nearest_O_Å": [2.016, 2.015, 2.013], "mean_distance_from_Sc_to_its_6_nearest_O_Å": [2.126, 2.127, 2.127]}, "charge_0": {"change_in_formation_energy_meV": [-15, 0, 7], "mean_distance_from_Ta_to_its_5_nearest_O_Å": [2.017, 2.015, 2.012], "mean_distance_from_Sc_to_its_6_nearest_O_Å": [2.146, 2.146, 2.145]}, "charge_-1": {"change_in_formation_energy_meV": [-43, 0, 36], "mean_distance_from_Ta_to_its_7_nearest_O_Å": [2.117, 2.121, 2.126], "mean_distance_from_Sc_to_its_6_nearest_O_Å": [2.153, 2.154, 2.153]}, "(+1/0)_above_the_valence_band_eV": [0.587, 0.587, 0.592], "(0/-1)_above_the_valence_band_eV": [4.81, 4.837, 4.866]}}, "run_times": ["HSE06 relaxation and search for lower states of the perfect supercell, in the DFT code (144 atoms): 38 s on one H100.", "HSE06 relaxation and search for lower states, in the DFT code, 3 runs (144 atoms): 40 to 58 s each on one H100.", "HSE06 relaxations and searches for lower states under strain of the perfect supercell, in the DFT code, 2 runs (144 atoms): 71 to 140 s each on one H200.", "HSE06 relaxations and searches for lower states under strain of the perfect supercell, in the DFT code (144 atoms): 72 s on one H100.", "HSE06 relaxations and searches for lower states under strain, in the DFT code, 3 runs (144 atoms): 264 to 430 s each on one H100.", "DD-r²SCAN relaxation and search for lower states of the perfect supercell, in the DFT code (144 atoms): 51 s on one H100.", "DD-r²SCAN relaxation and search for lower states, in the DFT code, 3 runs (144 atoms): 56 to 76 s each on one H100.", "r²SCAN relaxation and search for lower states of the perfect supercell, in the DFT code (144 atoms): 185 s on 8 vCPUs (AMD EPYC).", "r²SCAN relaxation and search for lower states, in the DFT code, 3 runs (144 atoms): 316 to 693 s each on 8 vCPUs (AMD EPYC 9755)."]}